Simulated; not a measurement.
{"formula": "Rb4RhAsCl12", "space_group": "P4/mmm", "property": "Bader charges", "method": {"name": "r²SCAN+rVV10, with Bader's analysis of the density", "program": "our DFT code", "known_error": "In our tests on over 100 crystals, our DFT code's and VASP's mean charges of an element differed by 0.01 e in the median, and by about 0.3 e at most, in perchlorates, where our DFT code's match a calculation with all the electrons."}, "notes": ["Sites are numbered by element in the order of the structure's list, and are given only where an element's atoms differ by 0.05 e or more.", "A Bader charge is not an oxidation state: in a salt it's usually smaller, and in an alloy it also counts how the atoms share the space.", "Our own script averages the atoms' charges, and gives any maximum of the density on a bond between two like atoms of a non-metal or metalloid to those atoms.", "Electrons between the atoms, as in an electride, count as an atom's unless the density has a maximum there.", "The remaining notes are on the crystal's structure and ground state.", "Without a U, r²SCAN+rVV10 can turn an insulating oxide or halide with moments into a metal.", "r²SCAN+rVV10 can give a metal moments that are too large, or that the real one lacks, and can choose the wrong order."], "caution": "The crystal's structure or ground state is in some doubt; see the notes after the results.", "structure": {"cell": {"a": 6.9, "c": 9.841}, "sites": [["Rb", "4i", 0, 0.5, 0.2348], ["Rh", "1a", 0, 0, 0], ["As", "1d", 0.5, 0.5, 0.5], ["Cl", "2g", 0, 0, 0.2393], ["Cl", "2h", 0.5, 0.5, 0.2656], ["Cl", "4j", 0.2399, 0.2399, 0], ["Cl", "4k", 0.2635, 0.2635, 0.5]], "relaxed_in": "r²SCAN+rVV10", "starting_structure": "a guess, made by putting other elements into another crystal's structure, and relaxing or resizing it with learned potentials"}, "values": {"mean_charges_e": {"Rb": 0.87, "Rh": 1.07, "As": 1.7, "Cl": -0.52}, "charges_of_unlike_sites_e": {"Cl1": -0.56, "Cl2": -0.49, "Cl3": -0.55, "Cl4": -0.49}, "mean_basin_volumes_Å3": {"Rb": 26.0, "Rh": 12.9, "As": 10.4, "Cl": 28.4}}, "ground_state": {"method": "r²SCAN+rVV10", "program": "our DFT code", "energy_above_hull_meV_per_atom": 0, "magnetic_order": "ferromagnetic", "kind_of_order_is_decided_in_this_method": false}, "notes_on_the_results": {"notes": ["The remaining notes are on the crystal's structure and ground state.", "The magnetic order is undecided, since the lowest states are too close to rank with confidence.", "The ground state's Fermi level lies about 0.4 eV below a gap of about 1.6 eV, with 2 holes between them for every 18 atoms."]}, "run_times": {"this_property": ["Our DFT code, r²SCAN+rVV10 single point with Bader charges (18 atoms, 512 k-points, spin-polarised): 56 s on 16 vCPUs (AMD EPYC)."]}}